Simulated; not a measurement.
{"material": "Cmce Ba₂PdF₆(100) on F-43m HfPdSn(100)", "family": "junctions of semiconductors and insulators", "design": {"substrate": "HfPdSn", "film": "Ba2PdF6", "fit": 1}, "method": "One abrupt interface between two stoichiometric slabs in vacuum, at 0 K, with the film strained to the substrate. Indices are on the axes of each space group's standard setting. Each crystal was relaxed beforehand in r²SCAN+rVV10 in VASP. The learned potential PET-MAD ranked its faces and endings, and with D3 chose the arrangement, and but for magnetic metals and some other magnets set the film's thinning and inner displacements and each slab's far face, which DFT holds as they are. r²SCAN+rVV10 in our DFT code (PAW, 480 eV, dipole correction) relaxed up to 6 Å on each side of the interface, and the same atoms of each slab alone, for up to three pairs of endings. The values are those of the pair with the highest work of separation less the cost of its two cuts, which is the potential's less what the bare slabs gain in DFT. Band edges are those of the unstrained bulk crystals in HSE06, plus any spin–orbit shift from r²SCAN in VASP, lined up by the atoms' potentials in each slab's middle, and followed to the interface along any field there.", "check_against_measurements": {"summary": "The valence offsets were compared with published measurements on 103 pairs, whatever face was measured, and the conduction offsets on 40, many of them derived from measured gaps. They were 0.91 and 0.93 eV off (root mean square). Half of the valence offsets were within 0.38 eV, but 19 missed by over 1 eV, and the worst by 3.9 eV. Sorted afterwards, those with a face that is said to be made neutral by a partly filled plane, or with a warning of a field, did no better than predicting no change, and those with a gap of over 6 eV were about 1.2 eV off. The work and the dipole are unchecked. About a fifth of the library was added after this comparison: most of its magnets, ordered alloys and semimetals, every crystal of over 24 atoms, and those with Pr, Nd or a noble gas.", "properties": {"valence offset": {"bar": "missed, with a mean error in a change of 0.92 eV, against a bar of 0.35 and 1.76 for predicting no change", "least_change_taken_as_resolved": "0.95 eV"}, "conduction offset": {"bar": "missed, with a mean error in a change of 0.70 eV, against a bar of 0.35 and 1.42 for predicting no change", "least_change_taken_as_resolved": "0.95 eV"}}}, "known_limit": "Our DFT code often warns that a k-mesh, which is shifted off Γ, lacks the crystal's symmetry. For 107 bulk crystals with that warning, the HSE06 gaps were within 0.1 eV of VASP's. Its effect on the slabs is untested.", "warnings": ["Nothing tests how far the two crystals would react in time, or whether this interface could be grown. Other faces, endings or oxygen contents can give very different values."], "caution": "Some of these results are doubtful; see the notes after them.", "substrate": {"formula": "HfPdSn", "space_group": "F-43m", "lattice_lengths_A": [6.301, 6.301, 6.301], "face": "(100)", "cells_in_the_ending": 2, "outer_planes_before_relaxing": "Pd, Hf₂Sn₂ at 1.6 Å", "on_the_relaxed_bare_face": "each element's outermost atom lies at a depth of 0.0 Å for Pd, 1.2 Å for Sn and 1.4 Å for Hf", "hse06_gap_eV": 0.58, "r2scan_rvv10_gap_without_spin_orbit_coupling_eV": 0.48, "spin_orbit_coupling_included": true, "bare_ionisation_energy_eV": 4.41, "bare_electron_affinity_eV": 3.83}, "film": {"formula": "Ba2PdF6", "space_group": "Cmce", "lattice_lengths_A": [17.05, 6.141, 6.14], "face": "(100)", "cells_in_the_ending": 1, "outer_planes_before_relaxing": "F₂, Ba₂ at 1.5 Å, F₄ at 2.9 Å (the cut goes through a plane of F₄, and leaves it partly filled, with F₂)", "on_the_relaxed_bare_face": "each element's outermost atom lies at a depth of 0.0 Å for F, 1.1 Å for Ba and 3.7 Å for Pd", "note": "The lattice lengths are the unstrained crystal's, and the bare levels the strained film's.", "hse06_gap_eV": 4.02, "r2scan_rvv10_gap_without_spin_orbit_coupling_eV": 2.19, "spin_orbit_coupling_included": true, "bare_ionisation_energy_eV": 7.54, "bare_electron_affinity_eV": 3.51}, "fit": "1 cell of Ba₂PdF₆(100) on 2 of HfPdSn(100), with [010] along [001], in 39.7 Å² and 96 atoms; the film is strained by +2.6% and +2.6% in the plane and −2.8% along its normal", "values": {"valence_offset_eV": -2.69, "conduction_offset_eV": 0.76, "work_of_separation_J_per_m2": 1.87, "shortest_distance_across_A": 2.04, "interface_dipole_eV": 0.44, "alignment": "straddling (type I), with the lower conduction edge in HfPdSn and the higher valence edge in HfPdSn"}, "standard_errors": {}, "definitions": {"valence_offset_eV": "The film's valence edge less the substrate's.", "conduction_offset_eV": "The film's conduction edge less the substrate's.", "work_of_separation_J_per_m2": "The energy to part the interface into two relaxed slabs, with the film still strained.", "shortest_distance_across_A": "The shortest distance between an atom of the substrate and one of the film.", "interface_dipole_eV": "How far joining raises the film's levels against the substrate's, from where a common vacuum level puts them."}, "search": ["the learned potential PET-MAD, with D3's dispersion, relaxed 32 placings, and has a work of separation of 2.03 J/m² for this one", "HfPdSn(100) is made neutral by a partly filled outer plane, and ends, before relaxing and in 2 cells of its face, in Pd, Hf₂Sn₂ at 1.6 Å", "Ba₂PdF₆ ends, before relaxing and in one cell of its face, in F₂, Ba₂ at 1.5 Å, F₄ at 2.9 Å (the cut goes through a plane of F₄, and leaves it partly filled, with F₂)"], "other_endings": [], "bonding": "shortest distance across 2.04 Å (F–Hf, the film's atom first); contacts within 1.17 times their covalent radii and 0.7 Å of both atoms' shortest: F–Hf 5.0 per nm² at 2.04 Å, Ba–Sn 7.6 per nm² at 4.12–4.14 Å", "structure": {"cell_A": [[4.456, 4.456, 0.0], [-4.456, 4.456, 0.0], [0.0, 0.0, 60.48]], "symbols": "Pd Hf Sn Hf Sn Pd Pd Hf Sn Hf Sn Pd Pd Hf Sn Hf Sn Pd Pd Hf Sn Hf Sn Pd Pd Hf Sn Hf Sn Pd Pd Hf Sn Hf Sn Pd Pd Hf Sn Hf Sn Pd F F Ba Ba F F F F Pd Pd F F F F Ba Ba F F F F Ba Ba F F F F Pd Pd F F F F Ba Ba F F F F Ba Ba F F F F Pd Pd F F F F Ba Ba F F", "substrate_atoms": 42, "positions_from_the_learned_potential_A": [[-2.22, 4.45, 6.92], [4.44, 4.46, 8.29], [2.23, 6.5, 8.07], [0.01, 4.46, 8.29], [2.23, 2.4, 8.07], [0.0, 6.68, 9.81], [0.0, 2.23, 9.81], [2.23, 2.23, 11.36], [-0.0, 4.46, 11.38], [2.23, 6.68, 11.36], [-4.45, 4.46, 11.38], [-2.23, 4.46, 12.93], [2.23, 4.46, 12.93], [0.0, 0.0, 14.51], [-2.23, 2.23, 14.51], [0.0, 4.46, 14.51], [2.23, 2.23, 14.51], [0.0, 6.68, 16.08], [0.0, 2.23, 16.08], [2.23, 2.23, 17.66], [-0.0, 4.46, 17.66], [2.23, 6.68, 17.66], [4.46, 4.46, 17.66], [-2.23, 4.46, 19.23], [2.23, 4.46, 19.23], [0.0, 0.0, 20.81], [-2.23, 2.23, 20.81], [0.0, 4.46, 20.81], [2.23, 2.23, 20.81], [-0.0, 6.68, 22.38], [-0.0, 2.23, 22.38], [2.23, 2.23, 23.96], [-0.0, 4.46, 23.96], [-2.23, 2.23, 23.96], [-0.0, 8.91, 23.96], [-2.23, 4.46, 25.52], [2.23, 4.46, 25.52], [-0.0, 8.79, 27.14], [2.14, 6.68, 27.14], [-0.01, 4.57, 27.14], [-2.15, 6.68, 27.14], [-0.01, 2.23, 28.41], [-0.02, 4.71, 53.55], [-0.03, 8.73, 53.56], [2.2, 4.48, 52.39], [-2.25, 4.48, 52.4], [-0.03, 3.66, 51.06], [1.43, 6.71, 51.1], [-0.02, 0.85, 51.06], [-1.46, 6.71, 51.1], [-0.02, 2.25, 49.69], [-0.02, 6.71, 49.72], [-0.01, 0.85, 48.31], [-1.42, 6.72, 48.31], [-0.01, 3.67, 48.32], [1.39, 6.71, 48.32], [2.21, 4.49, 47.04], [-2.24, 4.48, 47.04], [-2.21, 2.29, 45.56], [4.4, 4.45, 45.56], [2.18, 2.22, 45.56], [0.02, 4.52, 45.56], [-0.02, 2.26, 44.08], [-0.02, 6.71, 44.08], [2.21, 5.89, 42.81], [-0.84, 4.48, 42.81], [2.21, 3.07, 42.8], [-3.66, 4.49, 42.8], [2.22, 4.48, 41.42], [-2.24, 4.49, 41.42], [2.21, 3.08, 40.02], [-3.65, 4.49, 40.02], [2.21, 5.9, 40.03], [-0.83, 4.48, 40.03], [-0.02, 2.26, 38.75], [-0.01, 6.71, 38.76], [0.02, 4.52, 37.27], [2.18, 2.22, 37.27], [4.4, 4.45, 37.27], [-2.21, 2.29, 37.27], [2.21, 4.48, 35.79], [-2.24, 4.49, 35.79], [-0.02, 3.68, 34.46], [1.41, 6.71, 34.42], [-0.01, 0.84, 34.46], [-1.42, 6.72, 34.41], [-0.01, 2.26, 33.09], [-0.01, 6.71, 33.04], [-0.0, 0.87, 31.64], [-1.42, 6.7, 31.6], [-0.0, 3.66, 31.65], [1.41, 6.7, 31.6], [2.23, 4.47, 30.61], [-2.23, 4.47, 30.6], [-0.0, 8.5, 29.16], [0.0, 4.88, 29.15]], "relaxed_positions_A": [[-2.22, 4.45, 6.92], [4.44, 4.46, 8.29], [2.23, 6.5, 8.07], [0.01, 4.46, 8.29], [2.23, 2.4, 8.07], [0.0, 6.68, 9.81], [0.0, 2.23, 9.81], [2.23, 2.23, 11.36], [-0.0, 4.46, 11.38], [2.23, 6.68, 11.36], [-4.45, 4.46, 11.38], [-2.23, 4.46, 12.93], [2.23, 4.46, 12.93], [0.0, 0.0, 14.51], [-2.23, 2.23, 14.51], [0.0, 4.46, 14.51], [2.23, 2.23, 14.51], [0.0, 6.68, 16.08], [0.0, 2.23, 16.08], [2.23, 2.23, 17.66], [0.0, 4.46, 17.66], [2.23, 6.68, 17.66], [4.46, 4.46, 17.66], [-2.23, 4.46, 19.23], [2.23, 4.46, 19.23], [0.0, 0.0, 20.81], [-2.23, 2.23, 20.81], [0.0, 4.46, 20.81], [2.23, 2.23, 20.81], [0.0, 6.68, 22.38], [0.0, 2.23, 22.38], [2.22, 2.23, 23.97], [-0.0, 4.46, 23.96], [-2.22, 2.23, 23.97], [-0.0, 8.91, 23.96], [-2.23, 4.46, 25.52], [2.23, 4.46, 25.52], [-0.0, 8.82, 27.15], [2.14, 6.68, 27.14], [-0.0, 4.55, 27.15], [-2.15, 6.68, 27.14], [-0.0, 2.23, 28.44], [-0.02, 4.71, 53.56], [-0.02, 8.73, 53.56], [2.21, 4.48, 52.4], [-2.25, 4.48, 52.4], [-0.02, 3.66, 51.07], [1.43, 6.71, 51.11], [-0.02, 0.85, 51.07], [-1.46, 6.71, 51.11], [-0.01, 2.25, 49.7], [-0.01, 6.71, 49.72], [-0.01, 0.85, 48.32], [-1.41, 6.72, 48.32], [-0.01, 3.67, 48.33], [1.4, 6.71, 48.33], [2.22, 4.49, 47.05], [-2.24, 4.48, 47.05], [-2.2, 2.29, 45.57], [4.41, 4.45, 45.57], [2.18, 2.22, 45.57], [0.02, 4.52, 45.57], [-0.01, 2.26, 44.09], [-0.01, 6.71, 44.08], [2.22, 5.89, 42.82], [-0.83, 4.48, 42.82], [2.22, 3.07, 42.81], [-3.65, 4.49, 42.81], [2.22, 4.48, 41.42], [-2.24, 4.48, 41.42], [2.22, 3.08, 40.03], [-3.64, 4.49, 40.03], [2.22, 5.89, 40.04], [-0.83, 4.48, 40.04], [-0.01, 2.26, 38.76], [-0.01, 6.71, 38.76], [0.02, 4.52, 37.28], [2.18, 2.22, 37.28], [4.41, 4.45, 37.28], [-2.2, 2.29, 37.28], [2.22, 4.48, 35.8], [-2.24, 4.48, 35.79], [-0.01, 3.67, 34.52], [1.43, 6.71, 34.48], [-0.01, 0.82, 34.51], [-1.45, 6.71, 34.48], [-0.01, 2.25, 33.12], [-0.01, 6.71, 33.07], [-0.0, 0.86, 31.66], [-1.46, 6.7, 31.6], [-0.0, 3.66, 31.68], [1.44, 6.7, 31.6], [2.23, 4.47, 30.62], [-2.23, 4.47, 30.62], [-0.0, 8.54, 29.17], [-0.0, 4.83, 29.17]], "largest_force_eV_per_A": 0.04}, "notes_on_the_results": {"warnings": ["The slab of HfPdSn carries a field, by which its levels are put 0.26 eV higher at the interface than in its middle. The values are less sure for that.", "Alone, the slab of HfPdSn has states deep in its gap, as a face that isn't fully reconstructed does. Its bare levels, the dipole and the work may therefore be far from a real surface's, and so may the line-up where the crystals hardly bond.", "Ba₂PdF₆'s bare levels, and so the dipole, are those of its partly filled plane, and may be far from a real surface's. So may the line-up, where the crystals hardly bond.", "The joined cell has next to no gap in r²SCAN, so the offsets depend on how the states there are filled."]}, "run_times": ["structure search with the learned potential PET-MAD and D3 (96 atoms): 235 s on 16 vCPUs (AMD EPYC).", "r²SCAN+rVV10 potentials and edges of a bulk crystal in our DFT code, 2 runs (3 to 18 atoms): 8 to 12 s each on 16 vCPUs (AMD EPYC, Intel Xeon).", "HSE06 band edges of a bulk crystal in our DFT code, 2 runs (3 to 18 atoms): 8 to 13 s each on 16 vCPUs (AMD EPYC).", "r²SCAN+rVV10 relaxation of a slab in our DFT code, 3 runs (42 to 96 atoms): 70 to 610 s each on 16 vCPUs (AMD EPYC).", "r²SCAN+rVV10 single point of a slab in our DFT code, 3 runs (42 to 96 atoms): 31 to 170 s each on 16 vCPUs (AMD EPYC)."]}